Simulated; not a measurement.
{"formula": "Ba2GaGeAs", "space_group": "P2_1/m", "property": "plasma frequency and Fermi velocity", "method": {"name": "r²SCAN+rVV10", "program": "The DFT code and BoltzTraP2 26.3.1", "known_error": "In our tests on 28 metals, its plasma frequencies missed the measured ones by 13% in the median and were mostly too high, most of all in the magnets Fe and FeSn, at 1.7 and 2.6 times the measured."}, "notes": ["BoltzTraP2 interpolated the bands from 1280 irreducible k-points. The sums over the Fermi surface are at 300 K, without spin–orbit coupling. The plasma frequency is Drude's, unscreened. All electrons are taken to have one mean free path λ, which isn't calculated. Correlations that make electrons heavier are left out."], "caution": "Some of these results are doubtful; see the notes after them.", "values": {"plasma_frequency_eV": 0.26, "rms_fermi_velocity_1e5_m_per_s": 2.27, "resistivity_times_mean_free_path_1e-16_ohm_m2": null, "lowest_plasma_frequency_eV": 0.12, "highest_plasma_frequency_eV": 0.39, "resistivity_times_mean_free_path_along_best_axis_1e-16_ohm_m2": 957, "resistivity_times_mean_free_path_along_worst_axis_1e-16_ohm_m2": null}, "structure": {"cell": {"a": 7.968, "b": 4.389, "c": 9.876, "beta": 106.4}, "sites": [["Ba", "2e", 0.2054, 0.25, 0.4162], ["Ba", "2e", 0.2348, 0.25, 0.9549], ["Ga", "2e", 0.5192, 0.25, 0.7397], ["Ge", "2e", 0.6517, 0.25, 0.2967], ["As", "2e", 0.8298, 0.25, 0.8241]], "relaxed_in": "r²SCAN+rVV10", "starting_structure": "a guess, made by putting other elements into a structure that a learned potential had relaxed, and scaling its cell"}, "ground_state": {"method": "r²SCAN+rVV10", "program": "dft", "energy_above_hull_meV_per_atom": 87, "magnetic_order": "none"}, "notes_on_the_results": {"notes": ["The plasma frequency is 0.39 eV along b, 0.19 at 20° from the normal to the ab plane and 0.12 at 20° from a, with a root mean square of 0.26. On their own k-mesh, these sums have 0.017 states per eV and atom at the Fermi level.", "The resistivity times λ is 957 × 10⁻¹⁶ Ω m² along b, 2500 at 5° from [101] and 6000 at 17° from [10−1], with a harmonic mean of 1900. A product of over 999 isn't given as a value, since it is only rough, and the k-mesh's noise can make it far too low.", "A plasma frequency under 0.2 eV may be mostly the k-mesh's noise.", "In this method it has few carriers, whose number rests on a slight overlap of the bands, so these figures are only rough.", "The remaining notes are on the crystal's structure and ground state.", "The ground state's bands, in r²SCAN+rVV10, touch or overlap only slightly, and that functional can close a real gap."]}, "run_times": {"this_property": ["r²SCAN+rVV10 single point with band energies, 7 runs (10 atoms, 72 k-points): from 10 s (bands at 72 k-points) to 44 s (bands at 1,280 k-points) on 16 vCPUs (AMD EPYC), summing to 2.7 min.", "BoltzTraP2, band interpolation and Boltzmann transport, 4 runs (10 atoms, 3 bands): from 2 s (189 irreducible k-points) to 6 s (1,280 irreducible k-points) on 4 vCPUs (AMD EPYC), summing to 14 s.", "Together these used 44 vCPU-minutes."]}}